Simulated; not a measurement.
{"series": "Adsorption of the compounds MF3 on hydroxylated bixbyite In₂O₃(111), with 3.4 bridging OH per nm²", "what_changes": "the central atom M", "about": "These values are gathered from the members' own records, and the series may have further members that aren't given here. A pair of members is compared in the methods that have both. The methods disagree on it if two put it in opposite orders, each by more than any stated margin, and it's otherwise too close to tell if one is within that margin. Signs are counted likewise. A percentage is null where the mean size is within the margin. Agreement between methods doesn't show that they're right.", "quantities": [{"quantity": "adsorption energy, in eV", "methods_and_checks": ["Plane-wave PAW DFT, with one adsorbate in a periodic slab's cell. A learned potential proposed the poses, r²SCAN+rVV10 relaxed the best, and the other functionals took its lowest structure, which they relaxed again on metals and left as it was elsewhere, so another form may be lower in them. Each value is for the lowest structure found in which the adsorbate stays whole, counted from the clean slab and the free adsorbate, and is negative for binding. A member that reacted in every start, or in effect in its lowest structure, is missing. Reactions weren't searched for and no barrier was calculated, so a member with no remark on a lower product may be only metastable too. Members can also differ in their cell, as each one's coverage shows, and unlike surfaces in their slab's thickness and in how fully they're ended."], "members": [{"member": "BF3", "note": "0.6 per nm²; B bonded to the surface's O at 1.46 Å; its class is unchecked against measurements", "r²SCAN+rVV10": -2.23, "rev-vdW-DF2": -1.77, "RPBE-D3": -1.47, "HSE06-D3": -2.11, "ωB97M-V": -2.25}, {"member": "NF3", "note": "0.6 per nm²; N partly bonded to the surface's In at 2.77 Å; the search also met a lower product of a reaction, at -5.50 eV in r²SCAN+rVV10; its class is unchecked against measurements", "r²SCAN+rVV10": -0.4, "rev-vdW-DF2": -0.24, "RPBE-D3": -0.15, "HSE06-D3": -0.27, "ωB97M-V": -0.38}, {"member": "ClF3", "note": "0.6 per nm²; F bonded to the surface's In at 2.12 Å, hydrogen-bonded, with 1 Cl–F bond much stretched; the search also met a lower product of a reaction, at -3.05 eV in r²SCAN+rVV10; its class is unchecked against measurements; its own record has a doubt", "r²SCAN+rVV10": -1.88, "rev-vdW-DF2": -1.65, "RPBE-D3": -1.44, "HSE06-D3": -1.62, "ωB97M-V": -1.56}], "agreement": {"margin": 0.05, "all methods": {"on_each_member's_sign": {"agree": 3, "disagree": 0}, "on_each_pair's_order": {"agree": 2, "disagree": 0, "too_close_to_tell": 1}}, "rev-vdW-DF2 against r²SCAN+rVV10": {"on_each_member's_sign": {"agree": 3, "disagree": 0}, "on_each_pair's_order": {"agree": 3, "disagree": 0}, "mean_difference": 0.283, "mean_absolute_difference_as_percent_of_the_mean_size": 18.8, "mean_absolute_difference_in_changes_between_members_as_percent_of_their_mean_size": 16.4}, "RPBE-D3 against r²SCAN+rVV10": {"on_each_member's_sign": {"agree": 3, "disagree": 0}, "on_each_pair's_order": {"agree": 2, "disagree": 0, "too_close_to_tell": 1}, "mean_difference": 0.483, "mean_absolute_difference_as_percent_of_the_mean_size": 32.2, "mean_absolute_difference_in_changes_between_members_as_percent_of_their_mean_size": 27.9}, "HSE06-D3 against r²SCAN+rVV10": {"on_each_member's_sign": {"agree": 3, "disagree": 0}, "on_each_pair's_order": {"agree": 3, "disagree": 0}, "mean_difference": 0.17, "mean_absolute_difference_as_percent_of_the_mean_size": 11.3, "mean_absolute_difference_in_changes_between_members_as_percent_of_their_mean_size": 7.7}, "ωB97M-V against r²SCAN+rVV10": {"on_each_member's_sign": {"agree": 3, "disagree": 0}, "on_each_pair's_order": {"agree": 3, "disagree": 0}, "mean_difference": 0.107, "mean_absolute_difference_as_percent_of_the_mean_size": 8.0, "mean_absolute_difference_in_changes_between_members_as_percent_of_their_mean_size": 18.6}}}]}